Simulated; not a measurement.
{"formula": "Mn6Ge2P", "space_group": "P-62m", "property": "magnetic ground state among collinear orders", "method": {"name": "r²SCAN", "program": "dft", "known_error": "On metals of V to Ni other than oxides and halides in our tests, it told rightly whether a magnet has a net moment or is an antiferromagnet in 82 of 96, made strong magnets' net moments 14% too large on average, and gave moments to 13 of 22 that have no magnetic order. Its competing phases and elements may have used any of our builds. Put on one zero, their energies agreed within 0.13 meV per atom in nine of ten, but about one magnetic run in fifty ended in another state."}, "notes": ["The moments are spins alone, and a site's is that within a sphere whose radius is about 0.4 of its atom's shortest bond.", "A label such as Mn1 counts that element's sites, in the structure's order.", "Moments that are too large can reverse the polarisation's sign, as they do in iron.", "In our tests r²SCAN made most magnetic metals' net moments too large, a few by over half. A weak moment can be several times too large, and even a large one may not be real.", "r²SCAN's large moments on Mn made several metals' volumes over 5% too large in our tests."], "caution": "Some of these results are doubtful; see the notes after them.", "values": {"magnetic_order": "ferromagnetic", "kind_of_order_is_decided_in_this_method": true, "net_moment_μB_per_formula_unit": 17.76, "magnetisation_T": 1.72, "site_moments_μB": {"Mn1": 2.74, "Mn2": 3.3, "Ge": -0.18, "P": -0.15}, "spin_polarisation_at_fermi_level_percent": -16, "list_of_orders": [{"order": "parallel spins", "energy_meV_per_magnetic_atom": 0}, {"order": "spins opposed in none of the Mn1–Mn1 pairs at 2.73 Å, none of the Mn1–Mn2 pairs at 2.78 Å and 2/3 at 2.86 Å", "energy_meV_per_magnetic_atom": 84}, {"order": "spins opposed in 2/3 of the Mn1–Mn1 pairs at 2.73 Å, 2/3 of the Mn1–Mn2 pairs at 2.78 Å and none at 2.86 Å", "energy_meV_per_magnetic_atom": 106}]}, "structure": {"cell": {"a": 6.392, "c": 3.391}, "sites": [["Mn", "3f", 0.2463, 0, 0], ["Mn", "3g", 0.6064, 0, 0.5], ["Ge", "2c", "1/3", "2/3", 0], ["P", "1b", 0, 0, 0.5]], "relaxed_in": "r²SCAN", "starting_structure": "a guess, made by putting other elements into another crystal's structure, and relaxing or resizing it with learned potentials"}, "ground_state": {"method": "r²SCAN", "program": "dft", "energy_above_hull_meV_per_atom": 0}, "notes_on_the_results": {"notes": ["By their coarse meshes of k-points, the list's energies can be several meV off.", "The polarisation is averaged over about 0.1 eV, and is negative since it favours the minority spin.", "This is the lowest state found from nine collinear starts. The list's distances and energies, per Mn, are from rougher runs with fewer k-points, on the structure relaxed from parallel spins. With the two compared states relaxed and with the full k-points, the best other state lies 78 meV per Mn higher. The list leaves out further states, from +110 up."]}}